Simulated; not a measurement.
{"property": "nucleation of a metal on a surface: a small cluster", "metal": "Ta", "atoms": 2, "substrate": "bare Ge(100), with buckled dimers (p(2×2))", "series": ["Ta clusters on bare Ge(100), with buckled dimers (p(2×2)), by the number of atoms", "Clusters of 2 atoms on bare Ge(100), with buckled dimers (p(2×2)), by the metal", "Clusters of 2 Ta atoms, by the substrate"], "slab": "The slab was cut from the bulk crystal, with 7 atomic layers and an H-capped back. The lowest 2 layers and their H are held. Its cell has 72 atoms. The p(2×2) buckling stands in for the real face's closely related c(4×2).", "method": "Plane-wave PAW DFT, with a dipole correction, a 2×2 k-mesh shifted off Γ and 0.03 eV of Gaussian smearing, from which the energies are extrapolated to none. r²SCAN+rVV10 (cutoff 510 eV) chose the structures. PBEsol (510 eV) and rev-vdW-DF2 (510 eV) relaxed those again wherever they give a value, with no wider search. All are on r²SCAN+rVV10's lattice. HSE06+D3(BJ) (510 eV) gives single points on r²SCAN+rVV10's structures. In the DFT code each final energy had a search for lower electronic states with collinear spins, which doesn't try every magnetic order. There is no spin–orbit, zero-point or thermal term, and no vibrations were calculated. The free atom is in each method's lowest state, which needn't be the real atom's.", "search": "The learned potentials PET-MAD-S v1.6.0 and PET-OMat-S v1.0.0 (with D3) and a third one relaxed 486 random, grown and altered starts, some of them as deep as the lone adatom, and any that split or came within 4.3 Å of its periodic image was dropped. r²SCAN+rVV10 at 450 eV on a 1×1 k-mesh shifted off Γ began to relax 15 of their low structures, and went on with 3, of which 2 had the full settings. A potential also chose some of the relaxations' steps, but every structure here ends on DFT's own forces (at most 0.06 eV/Å, or 0.08 in the other relaxed methods). The lone adatom was relaxed from a structure that another search had found. The lowest cluster was relaxed from a structure that another search had found.", "definitions": "On the learned potentials most of this metal's clusters break bonds of this surface, so flat and heaped ones aren't compared. The energies are of the lowest structure that was met by relaxing clusters onto the surface, and include any reaction, so the binding against free atoms is only a lower bound. A positive binding is a gain.", "known_errors": "This method missed our own marks against measurements. In r²SCAN+rVV10, dimers' binding on metals had a median error of 47% (0.09 eV; always guessing the measured median gives 34%), too strong in 6 of 14, with the right sign in 10 of 11 changes over 0.1 eV. Lone atoms' binding, nearly all on metals, had a median error of 26% (0.53 eV; always guessing the measured median gives 15%), too strong in 21 of 26, with the right sign in 48 of 62 changes over 0.1 eV. Whether the flat cluster of six is the lower gave the observed wetting in 50 of 59 pairs, and wrongly said 'wets' in 9 and 'does not wet' in 0, while guessing that metals alone are wetted gets 50. No nitride, silica or passivated face was among these. A search of twice the effort from another seed, on 5 random pairs of this sort, ended over 0.1 eV lower for 3 of 10 structures and as much higher for 1 (by at most 0.6 eV, or 4% of that one's binding against free atoms).", "doubts": ["Some of these results are doubtful; see the notes after them."], "energies_eV": {"binding per atom, against lone adatoms": {"r²SCAN+rVV10": -0.15, "PBEsol": -0.1, "rev-vdW-DF2": -0.01, "HSE06+D3(BJ)": -0.14}, "energy per atom over the bulk metal": {"r²SCAN+rVV10": 1.16, "PBEsol": 0.94, "rev-vdW-DF2": 0.95}, "binding per atom, against free atoms": {"r²SCAN+rVV10": 7.15, "PBEsol": 8.0, "rev-vdW-DF2": 7.31, "HSE06+D3(BJ)": 7.02}}, "agreement_on_the_sign": {"binding per atom, against lone adatoms": "too close to tell, as a value is within 0.04 eV of zero"}, "structures_in_r²SCAN+rVV10": {"surface_cell_ang": [[11.31, 0.0], [0.0, 11.31]], "lowest": {"shape": "a line", "distances_between_neighbours_ang": [3.35], "each_atom's_nearest_in_the_slab_ang": ["Ge 2.52, Ge 2.60, Ge 2.70, Ge 2.71, Ge 2.71, Ge 2.72", "Ge 2.54, Ge 2.61, Ge 2.67, Ge 2.70, Ge 2.71, Ge 2.81"], "heights_over_the_clean_slab's_highest_atom_but_H_ang": [-1.87, -1.97], "slab_bonds_parted": {"Ge–Ge": 5}, "largest_move_of_a_slab_atom_but_H_ang": 2.26, "bader_charge_e": 2.23, "atoms'_Hirshfeld_moments_muB": [0.0, 0.0], "moment_of_the_cell_muB": 0.0, "highest_filled_and_lowest_empty_level_on_the_mesh_from_the_vacuum_eV": [-5.17, -4.59], "binding_within_the_cluster_lifted_off_and_frozen_eV": 1.28, "binding_of_that_frozen_cluster_to_the_slab_eV": 13.01, "distance_to_its_periodic_image_ang": 9.2, "atoms_from_its_middle_ang": ["Ta -1.18 -1.19 0.05", "Ta 1.18 1.19 -0.05"], "nearest_slab_atoms_ang": ["Ge 1.31 -1.34 -0.30", "Ge -1.40 -1.16 -2.54", "Ge 1.13 1.41 -2.64", "Ge -1.46 1.51 0.23", "Ge -3.02 -2.75 -1.15", "Ge 2.69 2.97 -1.40", "Ge 0.49 -0.39 2.04", "Ge -1.37 -3.87 0.46", "Ge 3.92 1.65 0.38", "Ge 2.08 1.45 2.60", "Ge -1.46 -1.70 2.81", "Ge -2.87 0.17 1.88", "Ge -0.01 2.85 1.93", "Ge 1.24 4.25 0.24", "Ge -4.34 -1.28 0.44"]}}, "states_in_HSE06+D3(BJ)": {"lowest": {"moment_of_the_cell_muB": 0.0, "highest_filled_and_lowest_empty_level_on_the_mesh_from_the_vacuum_eV": [-5.23, -4.39]}, "clean slab": {"band_edges_from_the_vacuum_on_a_2x2_mesh_through_Gamma_eV": [-5.05, -4.41]}}, "lone_adatom": {"binding_against_the_free_atom_eV": {"r²SCAN+rVV10": 7.3, "PBEsol": 8.09, "rev-vdW-DF2": 7.32, "HSE06+D3(BJ)": 7.16}, "in_r²SCAN+rVV10": {"each_atom's_nearest_in_the_slab_ang": ["Ge 2.57, Ge 2.58, Ge 2.58, Ge 2.58, Ge 2.67, Ge 2.85"], "heights_over_the_clean_slab's_highest_atom_but_H_ang": [-1.78], "slab_bonds_parted": {"Ge–Ge": 1}, "largest_move_of_a_slab_atom_but_H_ang": 1.2, "bader_charge_e": 1.02, "atoms'_Hirshfeld_moments_muB": [0.0], "moment_of_the_cell_muB": 0.0, "work_function_eV": 4.71}}, "free_atom's_unpaired_electrons": {"r²SCAN+rVV10": 3.0, "PBEsol": 3.0, "rev-vdW-DF2": 3.0, "HSE06+D3(BJ)": 3.0}, "bulk_metal_cohesive_energy_eV": {"r²SCAN+rVV10": 8.3, "PBEsol": 8.93, "rev-vdW-DF2": 8.26}, "clean_slab_in_r²SCAN+rVV10": {"band_edges_from_the_vacuum_on_a_2x2_mesh_through_Gamma_eV": [-4.95, -4.65]}, "notes_on_the_results": {"doubts": ["Under the lone adatom, a slab atom over 4.5 Å away moved by 0.9 Å, so its energy may include a change of the surface itself.", "The lone adatom lies 1.8 Å below the slab's highest atom but H, and so in the surface or a hollow of it.", "An atom of the lowest cluster lies 2.0 Å below the slab's highest atom but H, and so in the surface or a hollow of it.", "The cluster that the energies use lies wholly beneath the slab's top layer, so they say nothing of how the metal binds to this surface or wets it.", "On the learned potentials, bonds of the slab parted under 59% of the clusters of four that were let down on it. Such structures are many, so a lower one may well have been missed, for the lone adatom too."]}, "run_times": ["relaxations with a learned potential, and not DFT, 3 runs (73 to 74 atoms): 2 to 8 s each on one shared H100.", "search for a cluster's structures on the learned potential PET-MAD-S v1.6.0, 2 runs (73 to 74 atoms): 304 to 350 s each on 8 vCPUs (AMD EPYC, Intel Xeon).", "search for a cluster's structures on the learned potential PET-OMat-S v1.0.0, 2 runs (73 to 74 atoms): 219 to 302 s each on 8 vCPUs (AMD EPYC, Intel Xeon).", "r²SCAN+rVV10 points of a first look at a cluster, in the DFT code, 11 runs (73 to 74 atoms): 160 to 354 s each on 8 vCPUs (AMD EPYC, Intel Xeon).", "r²SCAN+rVV10 points of a first look at a cluster (first steps chosen on PET-MAD-S v1.6.0, corrected to them), in the DFT code, 2 runs (73 to 74 atoms): 229 to 809 s each on 8 vCPUs (AMD EPYC 9755, Intel Xeon).", "r²SCAN+rVV10 points of a first look at a cluster (first steps chosen on PET-OMat-S v1.0.0, corrected to them), in the DFT code, 3 runs (73 to 74 atoms): 210 to 585 s each on 8 vCPUs (AMD EPYC 9755, Intel Xeon).", "r²SCAN+rVV10 points that relax a cluster (first steps chosen on PET-OMat-S v1.0.0, corrected to them), in the DFT code (74 atoms): 535 s on 8 vCPUs (Intel Xeon).", "r²SCAN+rVV10 points that relax a cluster, with the search for lower states (first steps chosen on PET-OMat-S v1.0.0, corrected to them), in the DFT code (74 atoms): 974 s on 16 vCPUs (Intel Xeon).", "search for a cluster's structures at the lone adatom's depth, on the learned potential PET-MAD-S v1.6.0, 2 runs (74 atoms): 130 to 135 s each on 16 vCPUs (AMD EPYC).", "search for a cluster's structures at the lone adatom's depth, on the learned potential PET-OMat-S v1.0.0, 2 runs (74 atoms): 67 to 68 s each on 16 vCPUs (Intel Xeon).", "r²SCAN+rVV10 points of a first look at a cluster (first steps chosen on PET-MAD-S v1.6.0, corrected to them), in the DFT code, 3 runs (74 atoms): 22 to 24 s each on one H100.", "r²SCAN+rVV10 points of a first look at a cluster (first steps chosen on PET-OMat-S v1.0.0, corrected to them), in the DFT code, 4 runs (74 atoms): 20 to 22 s each on one H100.", "r²SCAN+rVV10 points that relax a cluster (first steps chosen on PET-MAD-S v1.6.0, corrected to them), in the DFT code (74 atoms): 19 s on one H100.", "r²SCAN+rVV10 points that relax a cluster (first steps chosen on PET-OMat-S v1.0.0, corrected to them), in the DFT code (74 atoms): 14 s on one H100.", "r²SCAN+rVV10 points that relax a cluster, with the search for lower states (first steps chosen on PET-MAD-S v1.6.0, corrected to them), in the DFT code (74 atoms): 48 s on one H100.", "PBEsol points that relax a cluster, with the search for lower states (first steps chosen on PET-MAD-S v1.6.0, corrected to them), in the DFT code (74 atoms): 73 s on one H100.", "rev-vdW-DF2 points that relax a cluster, with the search for lower states (first steps chosen on PET-MAD-S v1.6.0, corrected to them), in the DFT code (74 atoms): 40 s on one H100.", "HSE06+D3(BJ) single point of a cluster on its slab, with the search for lower states, in the DFT code, 3 runs (73 to 74 atoms): 56 to 91 s each on one H100.", "r²SCAN+rVV10 single points of a cluster lifted off its slab, with the search for lower states, in the DFT code, 2 runs (2 atoms): 22 to 31 s each on one H100.", "r²SCAN+rVV10 points that relax a cluster, with the search for lower states, in the DFT code, 3 runs (73 to 74 atoms): 19 to 24 s each on one H100.", "PBEsol points that relax a cluster, with the search for lower states, in the DFT code, 2 runs (73 to 74 atoms): 21 to 22 s each on one H100.", "rev-vdW-DF2 points that relax a cluster, with the search for lower states, in the DFT code, 2 runs (73 to 74 atoms): 27 to 28 s each on one H100.", "r²SCAN+rVV10 relaxation of a clean slab (72 atoms): 172 s on 16 vCPUs (AMD EPYC).", "test of whether clusters break a slab's bonds, on the learned potential PET-MAD-S v1.6.0 (76 atoms): 197 s on 4 vCPUs (Intel Xeon).", "test of whether clusters break a slab's bonds, on the learned potential PET-OMat-S v1.0.0 (76 atoms): 117 s on 4 vCPUs (Intel Xeon).", "drawing of a cluster's random starts, 5 runs (73 to 75 atoms): 2 to 5 s each on 4 vCPUs (AMD EPYC, Intel Xeon).", "r²SCAN+rVV10 points that relax a cluster (first steps chosen on PET-MAD-S v1.6.0, corrected to them), in the DFT code (73 atoms): 305 s on 8 vCPUs (Intel Xeon).", "r²SCAN+rVV10 points that relax a cluster, with the search for lower states (first steps chosen on PET-MAD-S v1.6.0, corrected to them), in the DFT code (73 atoms): 899 s on 16 vCPUs (Intel Xeon).", "PBEsol relaxation of a clean slab, 2 runs (72 atoms): 30 to 645 s each on 16 vCPUs (AMD EPYC, Intel Xeon).", "PBEsol points that relax a cluster, with the search for lower states (first steps chosen on PET-MAD-S v1.6.0, corrected to them), in the DFT code (73 atoms): 1,261 s on 16 vCPUs (Intel Xeon).", "rev-vdW-DF2 relaxation of a clean slab, 2 runs (72 atoms): 38 to 236 s each on 16 vCPUs (AMD EPYC).", "rev-vdW-DF2 points that relax a cluster, with the search for lower states (first steps chosen on PET-MAD-S v1.6.0, corrected to them), in the DFT code (73 atoms): 677 s on 16 vCPUs (Intel Xeon).", "HSE06+D3(BJ) single point of a cluster on its slab, with the search for lower states, in the DFT code (73 atoms): 862 s on 32 vCPUs (AMD EPYC).", "r²SCAN+rVV10 single point of a clean slab, with the search for lower states, in the DFT code (72 atoms): 139 s on 16 vCPUs (AMD EPYC).", "r²SCAN+rVV10 states of a free atom in the DFT code (1 atoms): 64 s on 8 vCPUs (AMD EPYC).", "r²SCAN+rVV10 relaxation of a bulk metal in the DFT code (1 atoms): 15 s on 8 vCPUs (AMD EPYC).", "r²SCAN+rVV10 single point of a clean slab, for its band edges, in the DFT code (72 atoms): 9 s on one H200.", "PBEsol single point of a clean slab, with the search for lower states, in the DFT code (72 atoms): 320 s on 16 vCPUs (Intel Xeon).", "PBEsol states of a free atom in the DFT code (1 atoms): 22 s on 8 vCPUs (AMD EPYC).", "PBEsol relaxation of a bulk metal in the DFT code (1 atoms): 12 s on 8 vCPUs (AMD EPYC).", "rev-vdW-DF2 single point of a clean slab, with the search for lower states, in the DFT code (72 atoms): 114 s on 16 vCPUs (AMD EPYC).", "rev-vdW-DF2 states of a free atom in the DFT code (1 atoms): 44 s on 8 vCPUs (AMD EPYC).", "rev-vdW-DF2 relaxation of a bulk metal in the DFT code (1 atoms): 13 s on 8 vCPUs (AMD EPYC).", "HSE06+D3(BJ) single point of a clean slab, with the search for lower states, in the DFT code (72 atoms): 42 s on one H200.", "HSE06+D3(BJ) states of a free atom in the DFT code (1 atoms): 63 s on 8 vCPUs (AMD EPYC).", "HSE06+D3(BJ) single point of a clean slab, for its band edges, in the DFT code (72 atoms): 19 s on one H200."]}